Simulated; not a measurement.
{"formula": "Ni3V2Se8", "space_group": "Pbam", "property": "Bader charges", "method": {"name": "r²SCAN, with Bader's analysis of the density", "program": "our DFT code", "known_error": "In our tests on over 100 crystals, our DFT code's and VASP's mean charges of an element differed by 0.01 e in the median, and by about 0.3 e at most, in perchlorates, where our DFT code's match a calculation with all the electrons."}, "notes": ["Sites are numbered by element in the order of the structure's list, and are given only where an element's atoms differ by 0.05 e or more.", "A Bader charge is not an oxidation state: in a salt it's usually smaller, and in an alloy it also counts how the atoms share the space.", "Our own script averages the atoms' charges, and gives any maximum of the density on a bond between two like atoms of a non-metal or metalloid to those atoms."], "caution": "The crystal's structure or ground state is in some doubt; see the notes after the results.", "values": {"mean_charges_e": {"Ni": 0.37, "V": 1.4, "Se": -0.49}, "charges_of_unlike_sites_e": {"Se1": -0.57, "Se2": -0.56, "Se3": -0.41, "Se4": -0.4}, "mean_basin_volumes_Å3": {"Ni": 12.1, "V": 9.4, "Se": 25.8}}, "structure": {"cell": {"a": 10.497, "b": 14.609, "c": 3.408}, "sites": [["Ni", "2a", 0, 0, 0], ["Ni", "4g", 0.1419, 0.2716, 0], ["V", "4h", 0.1941, 0.8736, 0.5], ["Se", "4g", 0.0239, 0.8434, 0], ["Se", "4g", 0.2187, 0.9972, 0], ["Se", "4h", 0.0732, 0.3687, 0.5], ["Se", "4h", 0.2329, 0.7101, 0.5]], "relaxed_in": "r²SCAN", "starting_structure": "a guess, made by putting other elements into another crystal's structure, and relaxing or resizing it with learned potentials"}, "ground_state": {"method": "r²SCAN", "program": "our DFT code", "energy_above_hull_meV_per_atom": 0, "magnetic_order": "none"}, "notes_on_the_results": {"notes": ["The remaining notes are on the crystal's structure and ground state.", "In r²SCAN, a gap as narrow as this crystal's is often half the real one, or less."]}, "run_times": {"this_property": ["Our DFT code, r²SCAN single point with Bader charges (26 atoms, 84 k-points): 77 s on 16 vCPUs (Intel Xeon)."]}}